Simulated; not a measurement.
{"formula": "IrIn5", "space_group": "I4/mcm", "property": "plasma frequency and Fermi velocity", "method": {"name": "r²SCAN", "program": "The DFT code and BoltzTraP2 26.3.1", "known_error": "In our tests on 28 metals, its plasma frequencies missed the measured ones by 13% in the median and were mostly too high, most of all in the magnets Fe and FeSn, at 1.7 and 2.6 times the measured."}, "notes": ["BoltzTraP2 interpolated the bands from 1195 irreducible k-points. The sums over the Fermi surface are at 300 K, without spin–orbit coupling. The plasma frequency is Drude's, unscreened. All electrons are taken to have one mean free path λ, which isn't calculated. Correlations that make electrons heavier are left out."], "structure": {"cell": {"a": 7.148, "c": 10.635}, "sites": [["Ir", "4a", 0, 0, 0.25], ["In", "4c", 0, 0, 0], ["In", "16l", 0.1528, 0.6528, 0.1442]], "relaxed_in": "r²SCAN", "starting_structure": "a guess, made by putting other elements into a structure that a learned potential had relaxed, and scaling its cell"}, "values": {"plasma_frequency_eV": 3.37, "rms_fermi_velocity_1e5_m_per_s": 4.87, "resistivity_times_mean_free_path_1e-16_ohm_m2": 23.2, "lowest_plasma_frequency_eV": 3.13, "highest_plasma_frequency_eV": 3.81, "resistivity_times_mean_free_path_along_best_axis_1e-16_ohm_m2": 18.4, "resistivity_times_mean_free_path_along_worst_axis_1e-16_ohm_m2": 26.6}, "ground_state": {"method": "r²SCAN", "program": "dft", "energy_above_hull_meV_per_atom": 12, "magnetic_order": "none"}, "notes_on_the_results": {"notes": ["The plasma frequency is 3.13 eV in the ab plane and 3.81 along c, with a root mean square of 3.37. On their own k-mesh, these sums have 0.42 states per eV and atom at the Fermi level.", "The resistivity times λ is 26.6 × 10⁻¹⁶ Ω m² in the ab plane and 18.4 along c, with a harmonic mean of 23.2."]}, "run_times": {"this_property": ["r²SCAN single point with band energies (12 atoms, 200 k-points, bands at 40 k-points): 43 s on 4 vCPUs (Intel Xeon).", "r²SCAN single point with band energies, 8 runs (12 atoms, 200 k-points): from 14 s (bands at 75 k-points) to 44 s (bands at 1,195 k-points) on 16 vCPUs, summing to 4.5 min.", "BoltzTraP2, band interpolation and Boltzmann transport, 5 runs (12 atoms, 5 bands): from 5 s (40 irreducible k-points) to 12 s (1,195 irreducible k-points) on 4 vCPUs (AMD EPYC), summing to 34 s.", "Together these used 77 vCPU-minutes."]}}